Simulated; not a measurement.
{"property": "segregation of a dopant, solute or vacancy to a planar fault", "host": "Ru", "host_structure": "hcp", "fault": "coherent twin boundary on (1 0 -1 2)", "guest": "V on a site of Ru", "series": ["Guests on sites of Ru at the coherent twin boundary on (1 0 -1 2) in hcp Ru"], "definition": "A segregation energy is that of the cell with the guest at a site, less that with it at the reference, 8.2 Å from the fault's middle. A negative one means that the fault binds the guest. The crystal is mirrored across the boundary.", "method": "r²SCAN, with plane waves and PAW, in a fixed periodic cell of 264 sites, in which the faults lie 17 Å apart and the guest 10.3 Å from its images. The learned potential PET-MAD, which knows no charge, relaxed 15 starts, with the guest or its neighbours pushed off each site. r²SCAN relaxed every atom, from each ideal site, keeping each start's symmetry. The plane waves faded out smoothly about a cutoff of 450 eV, with Gaussian smearing of 0.2 eV, and energies are taken to zero width. It was relaxed on 3×3×1 k-points, and its energy is on 6×6×2. The DFT code's search for lower electronic states ran on each final structure, on the coarser mesh, and included magnetic ones. PBEsol and RPBE repeated the main sites as single points on r²SCAN's structures, at 360 and 360 eV. The structures were scaled by 0.996 for PBEsol and 1.011 for RPBE, which brings the pure host to that functional's own volume. There is no spin–orbit coupling, and no vibration or temperature. Neighbours are listed out to 3.22 Å, or to 1.22 times the nearest one's distance if that is more.", "known_errors": "These segregation energies haven't been checked against measurements. Wider or longer cells, or denser k-meshes, moved the energies of ten substitutional solutes in nonmagnetic elemental metals by 0.005 eV (5%) on average, and at most by 0.02. Larger cells weren't tried in compounds. A search with three times the starts and no symmetry changed one of 13 cases drawn at random, none of them an interstitial, by over 0.01 eV. That was Ni in TiN, by 0.06, which can leave its site in several directions. A metal's expansion is an estimate, corrected by the finer mesh's stress and a guessed stiffness, and can differ by 0.05 Å from its relaxed structure's.", "segregation_energy_on_the_tighter_site_in_the_fault's_middle_plane_eV": {"r2SCAN": -0.407, "PBEsol": -0.391, "RPBE": -0.341}, "agreement": "The methods agree on the sign. They span 0.066, or 17% of their mean size.", "sites": [{"height_ang": 0.0, "segregation_energy_eV": {"r2SCAN": -0.407, "PBEsol": -0.391, "RPBE": -0.341}, "r2SCAN": {"without_the_guest": {"neighbours_ang": "4 Ru at 2.530, 1 Ru at 2.589, 4 Ru at 2.641, 2 Ru at 2.704", "bader_charge_e": -0.01}, "neighbours_ang": "4 Ru at 2.483, 1 Ru at 2.560, 4 Ru at 2.628, 2 Ru at 2.763", "move_off_the_site_ang": 0.01, "bader_charge_e": 1.14, "segregation_on_the_coarser_mesh_eV": -0.409}}, {"height_ang": 0.0, "segregation_energy_eV": {"r2SCAN": -0.053, "PBEsol": -0.068, "RPBE": -0.057}, "r2SCAN": {"without_the_guest": {"neighbours_ang": "1 Ru at 2.589, 4 Ru at 2.669, 2 Ru at 2.704, 4 Ru at 2.928, 2 Ru at 2.934", "bader_charge_e": 0.01}, "neighbours_ang": "1 Ru at 2.553, 2 Ru at 2.661, 4 Ru at 2.687, 4 Ru at 2.917, 2 Ru at 2.937", "move_off_the_site_ang": 0.01, "bader_charge_e": 1.17, "segregation_on_the_coarser_mesh_eV": -0.053}}, {"height_ang": -1.31, "segregation_energy_eV": {"r2SCAN": -0.131}, "r2SCAN": {"without_the_guest": {"neighbours_ang": "1 Ru at 2.619, 2 Ru at 2.641, 2 Ru at 2.647, 2 Ru at 2.669, 2 Ru at 2.704, 2 Ru at 2.715, 1 Ru at 2.802", "bader_charge_e": -0.01}, "neighbours_ang": "2 Ru at 2.592, 1 Ru at 2.619, 2 Ru at 2.625, 2 Ru at 2.648, 2 Ru at 2.719, 2 Ru at 2.728, 1 Ru at 2.879", "move_off_the_site_ang": 0.06, "bader_charge_e": 1.16, "segregation_on_the_coarser_mesh_eV": -0.14}}, {"height_ang": -7.66, "segregation_energy_eV": {"r2SCAN": 0.004}, "r2SCAN": {"without_the_guest": {"neighbours_ang": "3 Ru at 2.635, 2 Ru at 2.644, 1 Ru at 2.652, 4 Ru at 2.704, 2 Ru at 2.709", "bader_charge_e": 0.0}, "neighbours_ang": "3 Ru at 2.620, 3 Ru at 2.637, 6 Ru at 2.702", "move_off_the_site_ang": 0.0, "bader_charge_e": 1.17, "segregation_on_the_coarser_mesh_eV": 0.008}}, {"height_ang": -8.18, "role": "the reference", "stands_at_eV": 0.0, "r2SCAN": {"without_the_guest": {"neighbours_ang": "4 Ru at 2.637, 2 Ru at 2.654, 2 Ru at 2.697, 2 Ru at 2.704, 2 Ru at 2.709", "bader_charge_e": 0.0}, "neighbours_ang": "3 Ru at 2.619, 1 Ru at 2.633, 2 Ru at 2.649, 2 Ru at 2.697, 4 Ru at 2.702", "move_off_the_site_ang": 0.01, "bader_charge_e": 1.17}}], "relaxation_volume_at_the_reference_from_the_cell's_pressure_r2SCAN_ang3": -0.4, "clean_fault_r2SCAN": {"energy_mJ_per_m2": 981, "expansion_along_the_normal_ang": 0.09, "volume_for_each_site_ang3": 13.57}, "perfect_crystal_r2SCAN": {"space_group": "P6_3/mmc (194)", "unstrained_cell_to_which_the_indices_refer": {"a_ang": 2.704, "b_ang": 2.704, "c_ang": 4.263, "alpha": 90.0, "beta": 90.0, "gamma": 120.0}, "bulk_modulus_at_fixed_shape_and_sites_GPa": 338}, "structures_r2SCAN": {"about": "The atoms are those nearest the guest, in Å from it, with z along the fault's normal.", "cell_ang": [[8.113, -6.333, 0.0], [8.113, 6.333, 0.0], [0.0, 0.0, 34.85]], "at_a_height_of_0.0_ang": ["V 0.000 0.000 0.000", "Ru -1.341 -0.860 -1.905", "Ru -1.341 -0.860 1.905", "Ru 1.341 -0.860 -1.905", "Ru 1.341 -0.860 1.905", "Ru 0.000 -2.560 0.000", "Ru -1.344 1.842 -1.306", "Ru -1.344 1.842 1.306", "Ru 1.344 1.842 -1.306", "Ru 1.344 1.842 1.306", "Ru 2.763 0.011 0.000", "Ru -2.763 0.011 0.000", "Ru 0.000 0.879 -3.432", "Ru 0.000 0.879 3.432", "Ru 2.698 -2.575 0.000", "Ru -2.698 -2.575 0.000", "Ru 0.000 3.732 0.000", "Ru 0.000 -2.860 -2.902", "Ru 0.000 -2.860 2.902", "Ru -2.703 0.880 -3.442", "Ru -2.703 0.880 3.442", "Ru 2.703 0.880 -3.442", "Ru 2.703 0.880 3.442", "Ru 0.000 3.461 -2.910", "Ru 0.000 3.461 2.910", "Ru 4.062 -0.883 -1.956", "Ru 4.062 -0.883 1.956", "Ru -4.062 -0.883 -1.956", "Ru -4.062 -0.883 1.956", "Ru -2.703 3.747 0.000"], "at_the_reference": ["V 0.000 0.000 0.000", "Ru 0.000 2.567 0.515", "Ru -1.347 0.846 2.081", "Ru 1.347 0.846 2.081", "Ru 0.000 -0.284 -2.618", "Ru 1.345 -2.017 -1.068", "Ru -1.345 -2.017 -1.068", "Ru 1.344 -1.748 1.553", "Ru -1.344 -1.748 1.553", "Ru 2.702 0.000 -0.010", "Ru -2.702 0.000 -0.010", "Ru -1.357 1.717 -1.585", "Ru 1.357 1.717 -1.585", "Ru 0.000 -0.877 3.638", "Ru -2.703 2.576 0.513", "Ru 2.703 2.576 0.513", "Ru 2.701 -0.284 -2.623", "Ru -2.701 -0.284 -2.623", "Ru 0.000 -3.748 0.517", "Ru 0.000 2.853 3.140", "Ru 0.000 -2.865 -3.155", "Ru 2.704 -0.876 3.644", "Ru -2.704 -0.876 3.644", "Ru -1.351 4.307 -1.070", "Ru 1.351 4.307 -1.070", "Ru -4.055 0.847 2.093", "Ru 4.055 0.847 2.093", "Ru 2.704 -3.753 0.515", "Ru -2.704 -3.753 0.515", "Ru 4.056 -2.026 -1.072"]}, "run_times": ["r²SCAN relaxation of the perfect crystal, in the DFT code (2 atoms): 19 s on 8 vCPUs (AMD EPYC).", "a search of a boundary's structures on the learned potential PET-MAD (44 atoms): 78 s on 16 vCPUs (AMD EPYC).", "r²SCAN relaxation of a fault, with single points of it and of the perfect crystal, in the DFT code (44 atoms): 1,285 s on 16 vCPUs (AMD EPYC).", "a search of a guest's sites and forms on the learned potential PET-MAD (264 atoms): 114 s on 16 vCPUs (AMD EPYC).", "r²SCAN runs of the wide cell without a guest, in the DFT code, 2 runs (264 atoms): 417 to 813 s each on 16 vCPUs (AMD EPYC).", "r²SCAN relaxation and single point of a guest at one site, in the DFT code, 6 runs (264 atoms): 174 to 201 s each on one H200.", "PBEsol search for the perfect crystal's volume, in the DFT code (2 atoms): 7 s on 8 vCPUs (AMD EPYC).", "PBEsol single points on r²SCAN's structures, in the DFT code, 3 runs (264 atoms): 2,128 to 3,924 s each on 32 vCPUs (AMD EPYC, Intel Xeon).", "RPBE search for the perfect crystal's volume, in the DFT code (2 atoms): 9 s on 8 vCPUs (AMD EPYC).", "RPBE single points on r²SCAN's structures, in the DFT code, 3 runs (264 atoms): 1,749 to 3,056 s each on 32 vCPUs (AMD EPYC, Intel Xeon)."]}